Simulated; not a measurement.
{"material": "I4₁/amd YPO₄(100) on R-3m Ge₄As₂Te₇(0001)", "family": "junctions of semiconductors and insulators", "design": {"substrate": "Ge4As2Te7", "film": "YPO4", "fit": 1}, "method": "One abrupt interface between two stoichiometric slabs in vacuum, at 0 K, with the film strained to the substrate. Indices are on the axes of each space group's standard setting. Each crystal was relaxed beforehand in r²SCAN+rVV10 in VASP. The learned potential PET-MAD ranked its faces and endings, and with D3 chose the arrangement, and but for magnetic metals and some other magnets set the film's thinning and inner displacements and each slab's far face, which DFT holds as they are. r²SCAN+rVV10 in our DFT code (PAW, 480 eV, dipole correction) relaxed up to 6 Å on each side of the interface, and the same atoms of each slab alone, for up to three pairs of endings. The values are those of the pair with the highest work of separation less the cost of its two cuts, which is the potential's less what the bare slabs gain in DFT. Band edges are those of the unstrained bulk crystals in HSE06, plus any spin–orbit shift, lined up by the atoms' potentials in each slab's middle, and followed to the interface along any field there. The spin–orbit shifts of Ge₄As₂Te₇ are HSE06's own, on that build. They're how far the whole zone's edges move, against the mean potential, when the coupling is turned on. The spin–orbit shifts of YPO₄ are from r²SCAN in VASP.", "check_against_measurements": {"summary": "The valence offsets were compared with published measurements on 103 pairs, whatever face was measured, and the conduction offsets on 40, many of them derived from measured gaps. They were 0.91 and 0.93 eV off (root mean square). Half of the valence offsets were within 0.38 eV, but 19 missed by over 1 eV, and the worst by 3.9 eV. Sorted afterwards, those with a face that is said to be made neutral by a partly filled plane, or with a warning of a field, did no better than predicting no change, and those with a gap of over 6 eV were about 1.2 eV off. The work and the dipole are unchecked. About a fifth of the library was added after this comparison: most of its magnets, ordered alloys and semimetals, every crystal of over 24 atoms, and those with Pr, Nd or a noble gas.", "properties": {"valence offset": {"bar": "missed, with a mean error in a change of 0.92 eV, against a bar of 0.35 and 1.76 for predicting no change", "least_change_taken_as_resolved": "0.95 eV"}, "conduction offset": {"bar": "missed, with a mean error in a change of 0.70 eV, against a bar of 0.35 and 1.42 for predicting no change", "least_change_taken_as_resolved": "0.95 eV"}}}, "known_limit": "Our DFT code often warns that a k-mesh, which is shifted off Γ, lacks the crystal's symmetry. For 107 bulk crystals with that warning, the HSE06 gaps were within 0.1 eV of VASP's. Its effect on the slabs is untested.", "warnings": ["Nothing tests how far the two crystals would react in time, or whether this interface could be grown. Other faces, endings or oxygen contents can give very different values."], "caution": "Some of these results are doubtful; see the notes after them.", "substrate": {"formula": "Ge4As2Te7", "space_group": "R-3m", "lattice_lengths_A": [4.142, 4.142, 70.963], "face": "(0001)", "cells_in_the_ending": 1, "outer_planes_before_relaxing": "Te, As at 1.5 Å", "on_the_relaxed_bare_face": "each element's outermost atom lies at a depth of 0.0 Å for Te, 1.5 Å for As and 5.1 Å for Ge", "hse06_gap_eV": 0.12, "r2scan_rvv10_gap_without_spin_orbit_coupling_eV": 0.11, "spin_orbit_coupling_included": true, "bare_ionisation_energy_eV": 4.48, "bare_electron_affinity_eV": 4.36}, "film": {"formula": "YPO4", "space_group": "I4_1/amd", "lattice_lengths_A": [6.861, 6.861, 6.022], "face": "(100)", "cells_in_the_ending": 1, "outer_planes_before_relaxing": "O₂, Y₂P₂O₄ at 1.2 Å, O₂ at 2.4 Å", "on_the_relaxed_bare_face": "each element's outermost atom lies at a depth of 0.0 Å for O, 1.1 Å for P and 1.2 Å for Y", "note": "The lattice lengths are the unstrained crystal's, and the bare levels the strained film's.", "hse06_gap_eV": 7.87, "r2scan_rvv10_gap_without_spin_orbit_coupling_eV": 6.61, "spin_orbit_coupling_included": true, "bare_ionisation_energy_eV": 8.71, "bare_electron_affinity_eV": 0.85}, "fit": "2 cells of YPO₄(100) on 6 of Ge₄As₂Te₇(0001), with [010] along [10-10], in 89.2 Å² and 222 atoms; the film is strained by +4.6% and +3.2% in the plane and −1.5% along its normal", "values": {"valence_offset_eV": -4.16, "conduction_offset_eV": 3.59, "work_of_separation_J_per_m2": 0.34, "shortest_distance_across_A": 3.12, "interface_dipole_eV": 0.07, "alignment": "straddling (type I), with the lower conduction edge in Ge₄As₂Te₇ and the higher valence edge in Ge₄As₂Te₇"}, "standard_errors": {}, "definitions": {"valence_offset_eV": "The film's valence edge less the substrate's.", "conduction_offset_eV": "The film's conduction edge less the substrate's.", "work_of_separation_J_per_m2": "The energy to part the interface into two relaxed slabs, with the film still strained.", "shortest_distance_across_A": "The shortest distance between an atom of the substrate and one of the film.", "interface_dipole_eV": "How far joining raises the film's levels against the substrate's, from where a common vacuum level puts them."}, "search": ["the learned potential PET-MAD, with D3's dispersion, relaxed 32 placings, and has a work of separation of 0.36 J/m² for this one", "Ge₄As₂Te₇ ends, before relaxing and in one cell of its face, in Te, As at 1.5 Å", "YPO₄ ends, before relaxing and in one cell of its face, in O₂, Y₂P₂O₄ at 1.2 Å, O₂ at 2.4 Å"], "other_endings": [], "bonding": "shortest distance across 3.12 Å (O–Te, the film's atom first); contacts within 1.17 times their covalent radii and 0.7 Å of both atoms' shortest: none", "structure": {"cell_A": [[0.0, 7.175, 0.0], [-12.427, 0.0, 0.0], [0.0, 0.0, 56.0]], "symbols": "Te As Te Ge Te Ge Te Ge Te Ge Te As Te Te As Te Ge Te Ge Te Ge Te Ge Te As Te Te As Te Ge Te Ge Te Ge Te Ge Te As Te Te As Te Ge Te Ge Te Ge Te Ge Te As Te Te As Te Ge Te Ge Te Ge Te Ge Te As Te Te As Te Ge Te Ge Te Ge Te Ge Te As Te O O Y Y P P O O O O O O O O Y Y P P O O O O O O O O Y Y P P O O O O O O O O Y Y P P O O O O O O O O Y Y P P O O O O O O O O Y Y P P O O O O O O O O Y Y P P O O O O O O O O Y Y P P O O O O O O O O Y Y P P O O O O O O O O Y Y P P O O O O O O O O Y Y P P O O O O O O O O Y Y P P O O O O O O", "substrate_atoms": 78, "positions_from_the_learned_potential_A": [[-4.14, 0.0, 6.89], [-8.28, 2.39, 8.43], [-6.21, 1.2, 10.26], [-8.28, 0.0, 11.93], [-8.28, 2.39, 13.73], [-6.21, 1.2, 15.44], [-8.28, 0.0, 17.2], [-8.28, 2.39, 18.96], [-6.21, 1.2, 20.67], [-6.21, 3.59, 22.47], [-8.27, 2.39, 24.1], [-6.21, 1.22, 26.04], [-10.37, 3.67, 27.58], [-6.21, 3.59, 6.89], [-10.35, 5.98, 8.43], [-8.28, 4.78, 10.26], [-10.36, 3.59, 11.93], [-10.36, 5.98, 13.73], [-8.28, 4.78, 15.44], [-10.36, 3.59, 17.2], [-10.36, 5.98, 18.96], [-8.28, 4.78, 20.67], [-8.28, 7.17, 22.47], [-10.36, 6.01, 24.16], [-8.29, 4.8, 26.03], [-12.39, 0.01, 27.47], [-12.43, 0.0, 6.89], [-4.14, 2.39, 8.43], [-2.07, 1.2, 10.26], [-4.14, 0.0, 11.93], [-4.14, 2.39, 13.73], [-2.07, 1.2, 15.44], [-4.14, 0.0, 17.2], [-4.14, 2.39, 18.96], [-2.07, 1.2, 20.67], [-2.07, 3.59, 22.47], [-4.14, 2.42, 24.16], [-2.05, 1.24, 26.0], [-6.17, 3.58, 27.48], [-2.07, 3.59, 6.89], [-6.21, 5.98, 8.43], [-4.14, 4.78, 10.26], [-6.21, 3.59, 11.93], [-6.21, 5.98, 13.73], [-4.14, 4.78, 15.44], [-6.21, 3.59, 17.2], [-6.21, 5.98, 18.96], [-4.14, 4.78, 20.67], [-4.14, 7.17, 22.47], [-6.23, 5.98, 24.1], [-4.14, 4.69, 25.94], [-8.34, 7.16, 27.48], [-8.28, 0.0, 6.89], [-12.43, 2.39, 8.43], [-10.35, 1.2, 10.26], [-12.43, 0.0, 11.93], [-12.43, 2.39, 13.73], [-10.36, 1.2, 15.44], [0.0, 0.0, 17.2], [-12.43, 2.39, 18.96], [-10.36, 1.2, 20.67], [-10.36, 3.59, 22.47], [-0.02, 2.38, 24.11], [-10.36, 1.1, 25.94], [-2.13, 3.59, 27.47], [-10.35, 3.59, 6.89], [-2.07, 5.98, 8.43], [-12.42, 4.78, 10.26], [-2.07, 3.59, 11.93], [-2.07, 5.98, 13.73], [0.0, 4.78, 15.44], [-2.07, 3.59, 17.2], [-2.07, 5.98, 18.96], [-0.0, 4.78, 20.67], [-0.0, 7.17, 22.47], [-2.05, 5.97, 24.11], [-0.02, 4.83, 26.01], [-4.15, 0.07, 27.58], [-3.92, 1.74, 49.11], [-4.34, 5.33, 49.11], [-0.11, 5.33, 47.89], [-1.94, 1.74, 47.9], [-11.17, 1.74, 48.0], [-3.29, 5.33, 48.01], [-12.17, 0.53, 48.01], [-2.29, 6.53, 48.02], [-12.17, 2.94, 48.01], [-2.29, 4.12, 48.01], [-4.24, 5.33, 46.73], [-4.01, 1.74, 46.73], [-0.78, 5.33, 45.75], [-1.26, 1.74, 45.75], [-3.37, 1.74, 44.56], [-11.09, 5.33, 44.56], [-1.8, 5.33, 44.56], [-0.24, 1.74, 44.56], [-2.75, 4.11, 44.56], [-11.71, 2.96, 44.56], [-2.75, 6.55, 44.56], [-11.71, 0.52, 44.56], [-1.23, 1.74, 43.36], [-0.81, 5.33, 43.36], [-3.92, 1.74, 42.36], [-4.33, 5.32, 42.36], [-0.24, 5.33, 41.17], [-1.8, 1.74, 41.17], [-11.13, 1.74, 41.17], [-3.33, 5.33, 41.17], [-12.09, 0.52, 41.17], [-2.37, 6.55, 41.17], [-12.09, 2.96, 41.17], [-2.37, 4.11, 41.17], [-4.33, 5.33, 39.98], [-3.92, 1.74, 39.98], [-0.81, 5.33, 38.98], [-1.23, 1.74, 38.98], [-3.35, 1.74, 37.79], [-11.12, 5.33, 37.79], [-1.81, 5.33, 37.79], [-0.22, 1.74, 37.79], [-2.77, 4.11, 37.79], [-11.69, 2.96, 37.79], [-2.77, 6.54, 37.79], [-11.69, 0.52, 37.79], [-1.23, 1.74, 36.6], [-0.81, 5.33, 36.6], [-3.92, 1.74, 35.6], [-4.33, 5.32, 35.6], [-0.26, 5.33, 34.43], [-1.78, 1.74, 34.43], [-11.12, 1.74, 34.41], [-3.34, 5.33, 34.41], [-12.07, 0.52, 34.4], [-2.39, 6.55, 34.4], [-12.08, 2.96, 34.4], [-2.39, 4.11, 34.4], [-4.36, 5.33, 33.22], [-3.89, 1.74, 33.21], [-0.88, 5.31, 32.23], [-1.16, 1.73, 32.23], [-3.24, 1.72, 31.06], [-11.22, 5.3, 31.06], [-1.85, 5.32, 30.99], [-0.19, 1.73, 30.99], [-2.85, 4.11, 30.97], [-11.62, 2.94, 30.99], [-2.84, 6.53, 30.99], [-11.62, 0.53, 30.97], [-1.2, 1.73, 29.86], [-0.84, 5.32, 29.86], [-10.13, 1.74, 49.11], [-10.55, 5.33, 49.11], [-6.32, 5.33, 47.89], [-8.15, 1.74, 47.9], [-4.96, 1.74, 48.0], [-9.51, 5.33, 48.01], [-5.96, 0.53, 48.01], [-8.51, 6.53, 48.02], [-5.96, 2.94, 48.01], [-8.5, 4.12, 48.01], [-10.45, 5.33, 46.73], [-10.23, 1.74, 46.73], [-6.99, 5.33, 45.75], [-7.47, 1.74, 45.75], [-9.59, 1.74, 44.56], [-4.88, 5.33, 44.56], [-8.01, 5.33, 44.56], [-6.45, 1.74, 44.56], [-8.96, 4.11, 44.56], [-5.5, 2.96, 44.56], [-8.97, 6.55, 44.56], [-5.5, 0.52, 44.56], [-7.44, 1.74, 43.36], [-7.02, 5.33, 43.36], [-10.13, 1.74, 42.36], [-10.55, 5.32, 42.36], [-6.45, 5.33, 41.17], [-8.01, 1.74, 41.17], [-4.92, 1.74, 41.17], [-9.54, 5.33, 41.17], [-5.88, 0.52, 41.17], [-8.59, 6.55, 41.17], [-5.88, 2.96, 41.17], [-8.58, 4.11, 41.17], [-10.55, 5.33, 39.98], [-10.13, 1.74, 39.98], [-7.02, 5.33, 38.98], [-7.44, 1.74, 38.98], [-9.56, 1.74, 37.79], [-4.9, 5.33, 37.79], [-8.03, 5.33, 37.79], [-6.44, 1.74, 37.79], [-8.98, 4.11, 37.79], [-5.48, 2.96, 37.79], [-8.99, 6.54, 37.79], [-5.48, 0.52, 37.79], [-7.44, 1.74, 36.6], [-7.02, 5.33, 36.6], [-10.13, 1.74, 35.6], [-10.55, 5.32, 35.6], [-6.47, 5.33, 34.43], [-7.99, 1.74, 34.43], [-4.91, 1.74, 34.4], [-9.56, 5.33, 34.4], [-5.86, 0.52, 34.4], [-8.61, 6.55, 34.4], [-5.86, 2.96, 34.4], [-8.6, 4.11, 34.4], [-10.58, 5.32, 33.21], [-10.11, 1.74, 33.21], [-7.09, 5.34, 32.24], [-7.37, 1.76, 32.24], [-9.45, 1.76, 31.08], [-5.01, 5.35, 31.08], [-8.06, 5.34, 31.0], [-6.4, 1.75, 31.0], [-9.04, 4.13, 31.0], [-5.41, 2.96, 30.98], [-9.06, 6.54, 30.99], [-5.42, 0.54, 31.0], [-7.42, 1.76, 29.86], [-7.05, 5.36, 29.86]], "relaxed_positions_A": [[-4.14, 0.0, 6.89], [-8.28, 2.39, 8.43], [-6.21, 1.2, 10.26], [-8.28, 0.0, 11.93], [-8.28, 2.39, 13.73], [-6.21, 1.2, 15.44], [-8.28, 0.0, 17.2], [-8.28, 2.39, 18.96], [-6.21, 1.2, 20.67], [-6.21, 3.59, 22.47], [-8.28, 2.4, 24.12], [-6.18, 1.2, 26.07], [-10.36, 3.71, 27.63], [-6.21, 3.59, 6.89], [-10.35, 5.98, 8.43], [-8.28, 4.78, 10.26], [-10.36, 3.59, 11.93], [-10.36, 5.98, 13.73], [-8.28, 4.78, 15.44], [-10.36, 3.59, 17.2], [-10.36, 5.98, 18.96], [-8.28, 4.78, 20.67], [-8.28, 7.17, 22.47], [-10.35, 5.99, 24.2], [-8.32, 4.79, 26.08], [-12.38, 0.02, 27.49], [-12.43, 0.0, 6.89], [-4.14, 2.39, 8.43], [-2.07, 1.2, 10.26], [-4.14, 0.0, 11.93], [-4.14, 2.39, 13.73], [-2.07, 1.2, 15.44], [-4.14, 0.0, 17.2], [-4.14, 2.39, 18.96], [-2.07, 1.2, 20.67], [-2.07, 3.59, 22.47], [-4.14, 2.4, 24.2], [-2.05, 1.26, 26.02], [-6.16, 3.58, 27.51], [-2.07, 3.59, 6.89], [-6.21, 5.98, 8.43], [-4.14, 4.78, 10.26], [-6.21, 3.59, 11.93], [-6.21, 5.98, 13.73], [-4.14, 4.78, 15.44], [-6.21, 3.59, 17.2], [-6.21, 5.98, 18.96], [-4.14, 4.78, 20.67], [-4.14, 7.17, 22.47], [-6.22, 5.98, 24.12], [-4.16, 4.64, 25.94], [-8.34, 7.17, 27.51], [-8.28, 0.0, 6.89], [-12.43, 2.39, 8.43], [-10.35, 1.2, 10.26], [-12.43, 0.0, 11.93], [-12.43, 2.39, 13.73], [-10.36, 1.2, 15.44], [0.0, 0.0, 17.2], [-12.43, 2.39, 18.96], [-10.36, 1.2, 20.67], [-10.36, 3.59, 22.47], [-0.02, 2.39, 24.14], [-10.34, 1.05, 25.94], [-2.12, 3.6, 27.49], [-10.35, 3.59, 6.89], [-2.07, 5.98, 8.43], [-12.42, 4.78, 10.26], [-2.07, 3.59, 11.93], [-2.07, 5.98, 13.73], [0.0, 4.78, 15.44], [-2.07, 3.59, 17.2], [-2.07, 5.98, 18.96], [0.0, 4.78, 20.67], [0.0, 7.17, 22.47], [-2.05, 5.98, 24.14], [-0.03, 4.85, 26.02], [-4.13, 0.12, 27.62], [-3.92, 1.74, 49.14], [-4.34, 5.33, 49.14], [-0.11, 5.33, 47.93], [-1.94, 1.74, 47.93], [-11.17, 1.74, 48.04], [-3.29, 5.33, 48.04], [-12.17, 0.53, 48.05], [-2.29, 6.54, 48.05], [-12.18, 2.95, 48.05], [-2.29, 4.12, 48.05], [-4.24, 5.33, 46.76], [-4.01, 1.74, 46.77], [-0.78, 5.33, 45.78], [-1.26, 1.74, 45.78], [-3.37, 1.74, 44.59], [-11.09, 5.33, 44.59], [-1.8, 5.33, 44.6], [-0.24, 1.74, 44.6], [-2.75, 4.11, 44.59], [-11.71, 2.96, 44.6], [-2.75, 6.55, 44.59], [-11.71, 0.52, 44.59], [-1.23, 1.74, 43.4], [-0.81, 5.33, 43.4], [-3.92, 1.75, 42.39], [-4.34, 5.33, 42.39], [-0.24, 5.33, 41.21], [-1.8, 1.74, 41.21], [-11.14, 1.74, 41.21], [-3.33, 5.33, 41.21], [-12.09, 0.52, 41.21], [-2.38, 6.55, 41.21], [-12.09, 2.96, 41.2], [-2.37, 4.11, 41.2], [-4.34, 5.33, 40.02], [-3.92, 1.74, 40.02], [-0.81, 5.33, 39.01], [-1.23, 1.74, 39.01], [-3.35, 1.74, 37.83], [-11.12, 5.33, 37.83], [-1.82, 5.33, 37.83], [-0.22, 1.74, 37.83], [-2.77, 4.11, 37.83], [-11.7, 2.96, 37.83], [-2.77, 6.55, 37.83], [-11.69, 0.52, 37.82], [-1.23, 1.74, 36.64], [-0.81, 5.33, 36.64], [-3.92, 1.75, 35.63], [-4.34, 5.33, 35.64], [-0.26, 5.33, 34.45], [-1.78, 1.74, 34.45], [-11.12, 1.74, 34.44], [-3.35, 5.33, 34.44], [-12.07, 0.52, 34.44], [-2.39, 6.55, 34.44], [-12.08, 2.96, 34.44], [-2.39, 4.11, 34.44], [-4.36, 5.33, 33.25], [-3.89, 1.74, 33.25], [-0.89, 5.32, 32.28], [-1.15, 1.73, 32.27], [-3.24, 1.73, 31.07], [-11.23, 5.31, 31.07], [-1.85, 5.32, 31.03], [-0.19, 1.73, 31.03], [-2.85, 4.12, 31.01], [-11.62, 2.94, 31.03], [-2.84, 6.53, 31.02], [-11.61, 0.53, 31.01], [-1.21, 1.73, 29.9], [-0.83, 5.31, 29.9], [-10.13, 1.74, 49.14], [-10.55, 5.33, 49.14], [-6.32, 5.33, 47.93], [-8.15, 1.74, 47.93], [-4.96, 1.74, 48.04], [-9.51, 5.33, 48.04], [-5.96, 0.53, 48.05], [-8.51, 6.54, 48.05], [-5.96, 2.95, 48.05], [-8.51, 4.12, 48.05], [-10.45, 5.33, 46.76], [-10.23, 1.74, 46.77], [-6.99, 5.33, 45.78], [-7.47, 1.74, 45.78], [-9.59, 1.74, 44.59], [-4.88, 5.33, 44.59], [-8.01, 5.33, 44.6], [-6.46, 1.74, 44.6], [-8.97, 4.11, 44.59], [-5.5, 2.96, 44.6], [-8.97, 6.55, 44.59], [-5.5, 0.52, 44.59], [-7.44, 1.74, 43.4], [-7.02, 5.33, 43.4], [-10.13, 1.75, 42.39], [-10.55, 5.33, 42.39], [-6.46, 5.33, 41.21], [-8.01, 1.74, 41.21], [-4.92, 1.74, 41.21], [-9.54, 5.33, 41.21], [-5.88, 0.52, 41.21], [-8.59, 6.55, 41.21], [-5.88, 2.96, 41.2], [-8.59, 4.11, 41.2], [-10.55, 5.33, 40.02], [-10.13, 1.74, 40.02], [-7.02, 5.33, 39.01], [-7.44, 1.74, 39.01], [-9.56, 1.74, 37.83], [-4.9, 5.33, 37.83], [-8.03, 5.33, 37.83], [-6.44, 1.74, 37.83], [-8.99, 4.11, 37.83], [-5.48, 2.96, 37.83], [-8.99, 6.55, 37.83], [-5.48, 0.52, 37.82], [-7.44, 1.74, 36.64], [-7.02, 5.33, 36.64], [-10.13, 1.75, 35.63], [-10.55, 5.33, 35.64], [-6.47, 5.33, 34.45], [-7.99, 1.74, 34.45], [-4.9, 1.74, 34.43], [-9.56, 5.33, 34.44], [-5.86, 0.52, 34.44], [-8.61, 6.55, 34.44], [-5.86, 2.96, 34.44], [-8.6, 4.11, 34.44], [-10.58, 5.33, 33.25], [-10.1, 1.74, 33.25], [-7.1, 5.34, 32.29], [-7.37, 1.76, 32.29], [-9.45, 1.76, 31.1], [-5.02, 5.34, 31.1], [-8.06, 5.34, 31.04], [-6.4, 1.76, 31.04], [-9.04, 4.13, 31.04], [-5.4, 2.96, 31.02], [-9.07, 6.54, 31.03], [-5.42, 0.54, 31.04], [-7.43, 1.77, 29.91], [-7.04, 5.36, 29.91]], "largest_force_eV_per_A": 0.064}, "notes_on_the_results": {"warnings": ["Spin–orbit coupling may close or invert Ge₄As₂Te₇'s gap, so its edges may be out by a few tenths of an eV.", "In the slab of YPO₄, the elements' potentials have shifted from the bulk's by amounts that differ by 0.55 eV, and their mean places its edges.", "The comparison with measurements had no search of the whole zone, and took every spin–orbit shift from r²SCAN, so it doesn't test how the edges of Ge₄As₂Te₇ are found here."]}, "run_times": ["structure search with the learned potential PET-MAD and D3 (222 atoms): 808 s on 16 vCPUs (AMD EPYC).", "r²SCAN+rVV10 potentials and edges of a bulk crystal in our DFT code, 2 runs (12 to 13 atoms): 8 to 15 s each on 16 vCPUs (AMD EPYC, Intel Xeon).", "HSE06 band edges of a bulk crystal in our DFT code, 2 runs (12 to 13 atoms): 9 to 43 s each on 16 vCPUs (AMD EPYC).", "r²SCAN+rVV10 relaxation of a slab in our DFT code, 3 runs (78 to 222 atoms): 62 to 1,050 s each on 16 vCPUs (AMD EPYC, Intel Xeon).", "r²SCAN+rVV10 single point of a slab in our DFT code, 3 runs (78 to 222 atoms): 72 to 581 s each on 16 vCPUs (AMD EPYC, Intel Xeon).", "HSE06 band edges of Ge₄As₂Te₇, at listed points and over the zone, in our DFT code (13 atoms): 103 s on 16 vCPUs (AMD EPYC).", "HSE06 band edges of Ge₄As₂Te₇ over the zone, without and with spin–orbit coupling, each started from r²SCAN, in our DFT code (13 atoms): 436 s on 16 vCPUs (Intel Xeon).", "HSE06 band edges of YPO₄, at listed points and over the zone, in our DFT code (12 atoms): 17 s on 16 vCPUs (AMD EPYC)."]}